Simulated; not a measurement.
{"formula": "Pt2Cm5O12", "space_group": "C2/m", "property": "magnetic ground state among collinear orders", "method": {"name": "r²SCAN", "program": "dft", "known_error": "On compounds of Ce, Yb and the actinides in our tests, it told rightly whether a magnet has a net moment or is an antiferromagnet in 29 of 41, and gave moments to 30 of 43 that have no magnetic order."}, "notes": ["The moments are spins alone, and a site's is that within a sphere whose radius is about 0.4 of its atom's shortest bond.", "A label such as Cm1 counts that element's sites, in the structure's order.", "The values with spin–orbit coupling rest on a further run, with no atom moved and the spins started along c. All the others leave it out.", "Nearly all the compounds of Cm from which the hull is built are copies of like elements' compounds, so a missing competing phase is likelier than usual.", "Without a U, r²SCAN can turn an insulating oxide or halide with moments into a metal.", "r²SCAN can choose the wrong magnetic order in a metal."], "caution": "Some of these results are doubtful; see the notes after them.", "values": {"magnetic_order": "antiferromagnetic", "kind_of_order_is_decided_in_this_method": false, "net_moment_μB_per_formula_unit": 0.0, "site_moments_μB": {"Cm1": [6.3, -6.3], "Cm2": [6.32, -6.32], "Cm3": [6.29, -6.29], "O3": [0.04, -0.04]}, "with_spin_orbit": {"sizes_of_spin_moments_μB": {"Cm": 6.11}}, "without_it_on_the_same_k_points": {"sizes_of_spin_moments_μB": {"Cm": 6.31}}, "list_of_orders": [{"order": "the ground state's order (spins opposed in none of the Cm2–Cm3 pairs at 3.55 Å, all of the Cm1–Cm2 pairs at 3.68 Å, all of the Cm2–Cm2 pairs at 3.70 Å and none of the Cm2–Cm3 pairs at 4.73 Å)", "energy_meV_per_magnetic_atom": -1.1}, {"order": "parallel spins", "energy_meV_per_magnetic_atom": 0}, {"order": "spins opposed in half of the Cm2–Cm3 pairs at 3.55 Å, all of the Cm1–Cm2 pairs at 3.68 Å, all of the Cm2–Cm2 pairs at 3.70 Å and half of the Cm2–Cm3 pairs at 4.73 Å", "energy_meV_per_magnetic_atom": 8.5}, {"order": "spins opposed in none of the Cm2–Cm3 pairs at 3.55 Å, half of the Cm1–Cm2 pairs at 3.68 Å, all of the Cm2–Cm2 pairs at 3.70 Å and all of the Cm2–Cm3 pairs at 4.73 Å", "energy_meV_per_magnetic_atom": 15.8}]}, "structure": {"cell": {"a": 12.675, "b": 6.025, "c": 7.377, "beta": 107.04}, "sites": [["Pt", "4g", 0, 0.2473, 0], ["Cm", "2c", 0, 0, 0.5], ["Cm", "4i", 0.3036, 0, 0.6427], ["Cm", "4i", 0.3056, 0, 0.1625], ["O", "4i", 0.0008, 0, 0.82], ["O", "4i", 0.4999, 0, 0.1828], ["O", "8j", 0.151, 0.2485, 0.5719], ["O", "8j", 0.1655, 0.2622, 0.0858]], "relaxed_in": "r²SCAN", "starting_structure": "a guess, made by putting other elements into another crystal's structure, with its cell estimated from like compounds, by learned potentials and a fit to DFT's volumes"}, "ground_state": {"method": "r²SCAN", "program": "dft", "energy_above_hull_meV_per_atom": 0}, "notes_on_the_results": {"notes": ["By their coarse meshes of k-points, the list's energies can be several meV off.", "The magnetic order is undecided, since the lowest states are too close to rank with confidence. One of them has a net moment of 34.0 μB per formula unit, and the values are for another. Spins are parallel out to 3.55 Å, and opposed in all of the Cm1–Cm2 pairs at 3.68 Å and in all of the Cm2–Cm2 pairs at 3.70 Å. The spins form (100) layers 1.3 to 2.4 Å apart, three up and three down. The pairs that O bridges at over 140° are Cm–O–Cm at 4.74 Å (153°), all parallel.", "This is the lowest state found from 14 collinear starts. The list's distances and energies, per Cm, are from rougher runs with fewer k-points, on the structure relaxed from parallel spins. With the two compared states relaxed and with the full k-points, this state lies 1.4 meV per Cm below parallel spins. The list leaves out further states, from +15.3 up."]}}